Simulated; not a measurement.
{"subject": "Segregation of Al to the Σ5 (001) twist boundary of Rh (fcc)", "series": ["Guests at the Σ5 (001) twist boundary of Rh (fcc), in which the guest changes", "Al at the grain boundaries of Rh (fcc), in which the boundary changes", "Al at the Σ5 (001) twist boundary of fcc metals, in which the host changes"], "method": "Plane-wave PAW r²SCAN, at a cutoff of 450 eV, with no spin–orbit coupling, zero-point energy or entropy. The periodic cell has 150 sites and one guest for every 0.72 nm² of the boundary, 8.5 Å from its images. Its size is fixed, and its second boundary, whose atoms are held, is 13.6 Å away. The learned potential PET-MAD proposed forms at the boundary from 35 starts. r²SCAN relaxed 13 of those forms, mostly the likeliest to be lowest. The perfect crystal, in a cell of 108 sites, was searched likewise. The starts had the guest both on sites and in holes, and an atom that it replaces goes to the perfect crystal. The boundary has more symmetry than the whole cell, so some of the forms that were relaxed may be near copies. Only the lowest of any that match is listed. A guest beside a vacancy wasn't tried, and a large one may lie lower there. Relaxations ran to 0.015 eV/Å, looser than the program's default, on 5 k-points with a Gaussian smearing of 0.25 eV. Each energy is a single point on 27 k-points, at a smearing of 0.15 eV, with a search for lower electronic states, extrapolated to no smearing. In those the program solves a few k-points and interpolates to the rest, which isn't its default, and the search's trials take a coarser mesh. The other cells' meshes are about as dense. The other methods are such single points on r²SCAN's lowest structures, scaled to their own volume of Rh: PBEsol (360 eV, lengths × 0.9943) and RPBE (360 eV, lengths × 1.0142). Neighbours are an element's atoms up to 1.25 times as far as its nearest. A segregation energy is a form's energy less that of the guest's lowest form in the perfect crystal, so a negative one means that the boundary binds it. Whether the guest would dissolve or precipitate isn't tested.", "known_errors": "In our tests on 14 cases in metals, twice the area moved the lowest segregation energy by 0.04 eV on average (6% of the mean size, and at most 0.20 eV), and the change in the work of separation by 0.05 eV on average (5% of the mean size, and at most 0.39 eV). Harder searches on other potentials found a form over 0.05 eV lower, in the bulk or at the boundary, in none of 40 random cases, and on the faces in 1 of 40.", "lab_check": "This sort missed its lab check, of segregation energies in metals. Differences between guests' enthalpies in one metal were off by 0.43 eV, or 139% of their measured size. The median of three of our higher-energy boundaries stood for a polycrystal. Ours is the lowest site's energy at 0 K, while a measurement is made hot, and averages over many sites.", "clean_boundary": {"method": "r²SCAN", "crystal": "fcc", "sigma": 5, "disorientation_deg": 36.87, "energy_J_m2": 1.203, "excess_volume_A": 0.25, "work_of_separation_J_m2": 4.09, "roomiest_hole_radius_A": 2.0, "roomiest_hole_radius_in_the_bulk_A": 1.9, "repeat_in_coincidence_cells": 1, "found_by": "A search of 1,241 trials on interatomic potentials, ranked by the learned PET-MAD, varied the grains' slide, the boundary's number of atoms and its repeat, at the crystal's composition. r²SCAN relaxed the lowest candidates, and this is the lowest of those that ended soundly, or the simplest that ties with it. Another form lies within 3% of its energy."}, "in_the_perfect_crystal": [{"form": "in place of Rh", "r²SCAN": {"site_without_the_guest": {"neighbours": "12 Rh at a mean 2.69 Å", "Voronoi_volume_A3": 13.7}, "guest_to_neighbours_A": {"Rh": [2.68, 2.68, 2.68, 2.68, 2.68, 2.68, 2.68, 2.68, 2.68, 2.68, 2.68, 2.68]}, "guest_Voronoi_volume_A3": 13.6, "largest_move_of_the_host_A": 0.01, "guest_Bader_charge_e": 2.13}}], "at_the_boundary": [{"form": "in place of Rh, 1.1 Å from the plane", "r²SCAN": {"site_without_the_guest": {"neighbours": "10 Rh at a mean 2.65 Å", "Voronoi_volume_A3": 14.5}, "guest_to_neighbours_A": {"Rh": [2.43, 2.6, 2.61, 2.63, 2.64, 2.65, 2.66, 2.7, 2.71, 2.74]}, "guest_Voronoi_volume_A3": 14.3, "largest_move_of_the_host_A": 0.08, "guest_Bader_charge_e": 2.06, "segregation_energy_eV": -0.13}}, {"form": "in place of Rh, 3.0 Å from the plane (the tightest site)", "r²SCAN": {"site_without_the_guest": {"neighbours": "12 Rh at a mean 2.67 Å", "Voronoi_volume_A3": 13.5}, "guest_to_neighbours_A": {"Rh": [2.63, 2.63, 2.63, 2.64, 2.65, 2.66, 2.66, 2.66, 2.68, 2.69, 2.69, 2.69]}, "guest_Voronoi_volume_A3": 13.3, "largest_move_of_the_host_A": 0.02, "guest_Bader_charge_e": 2.15, "segregation_energy_eV": -0.02}}, {"form": "in place of Rh, 0.9 Å from the plane (the roomiest site)", "r²SCAN": {"site_without_the_guest": {"neighbours": "12 Rh at a mean 2.77 Å", "Voronoi_volume_A3": 15.3}, "guest_to_neighbours_A": {"Rh": [2.73, 2.73, 2.74, 2.74, 2.76, 2.76, 2.77, 2.77, 2.77, 2.78, 2.78, 2.78]}, "guest_Voronoi_volume_A3": 15.2, "largest_move_of_the_host_A": 0.02, "guest_Bader_charge_e": 1.91, "segregation_energy_eV": 0.02}}], "lowest_form": {"segregation_energy_eV": {"r²SCAN": -0.13, "PBEsol": -0.2, "RPBE": -0.14}, "agreement": "The methods agree on the sign. In r²SCAN, PBEsol and RPBE the boundary binds the guest. They span 0.07 eV, or 35% of the largest."}, "cohesion": {"method": "The cell is parted at the weakest cut that was found for the clean boundary (others may be as weak) by 13 Å of vacuum, with a dipole correction, and relaxed. The change in the work of separation is the guest's energy on the faces less that in its lowest form at the boundary (Rice and Wang's measure), so a positive one strengthens it and a negative one embrittles it. This is ideal brittle parting, with no plasticity, and it matters only as far as the guest gathers there. r²SCAN relaxed 3 of the potential's forms on the faces.", "lab_check": "This sort passed its lab check, of the sign of a guest's effect on cohesion in metals. Most of those measurements are loose, and the size of the change is unchecked.", "with_the_guest_in_its_lowest_form_on_or_just_under_either_face": {"form": "in place of Rh, 1.8 Å beneath the outermost plane of a face", "r²SCAN": {"site_without_the_guest": {"neighbours": "12 Rh at a mean 2.67 Å", "Voronoi_volume_A3": 13.4}, "guest_to_neighbours_A": {"Rh": [2.6, 2.6, 2.6, 2.6, 2.67, 2.67, 2.67, 2.67, 2.68, 2.68, 2.68, 2.68]}, "guest_Voronoi_volume_A3": 13.2, "largest_move_of_the_host_A": 0.05, "guest_Bader_charge_e": 2.19, "change_in_work_function_eV": -0.05, "segregation_energy_eV": -0.16}, "change_in_work_of_separation_eV_per_guest": {"r²SCAN": -0.03, "PBEsol": -0.05, "RPBE": 0.0}, "at_this_coverage": {"r²SCAN": {"J_m2": -0.01, "percent_of_the_clean_work": -0.2}}, "agreement": "In r²SCAN, PBEsol and RPBE the value is within 0.05 eV of zero.", "on_another_form": "In PBEsol the change is that of another of r²SCAN's forms there, which lies lower in that method."}, "with_the_guest_left_where_that_cut_finds_it": {"form": "in place of Rh, in the outermost plane of a face", "r²SCAN": {"site_without_the_guest": {"neighbours": "8 Rh at a mean 2.66 Å"}, "guest_to_neighbours_A": {"Rh": [2.63, 2.63, 2.63, 2.63, 2.67, 2.67, 2.67, 2.67]}, "largest_move_of_the_host_A": 0.04, "guest_Bader_charge_e": 1.64, "change_in_work_function_eV": -0.07, "segregation_energy_eV": -0.14}, "change_in_work_of_separation_eV_per_guest": {"r²SCAN": -0.01, "PBEsol": -0.05, "RPBE": 0.09}, "at_this_coverage": {"r²SCAN": {"J_m2": 0.0, "percent_of_the_clean_work": -0.1}}, "agreement": "In RPBE it raises the work of this parting, which isn't the easiest. In r²SCAN and PBEsol the value is within 0.05 eV of zero. They span 0.14 eV, or 156% of the largest."}}, "structure": {"about": "The lowest form at the boundary, relaxed in r²SCAN, in Å, from the guest outwards. The boundary is normal to z.", "cell": [[6.009, 6.009, 0.0], [-6.009, 6.009, 0.0], [-1.795, 2.99, 29.013]], "atoms": "Al 0.00 0.00 0.00; Rh -0.72 -0.60 -2.25; Rh -0.65 1.77 1.80; Rh 1.75 0.56 1.85; Rh 0.53 -1.84 1.80; Rh 2.34 -1.23 -0.02; Rh 1.19 2.36 -0.03; Rh -1.84 -0.65 1.80; Rh -2.46 1.11 -0.05; Rh 1.70 0.58 -2.03; Rh -1.24 -2.43 -0.24; Rh -1.87 1.83 -2.32; Rh 3.54 1.12 -0.02; Rh -0.06 -0.04 3.71; Rh -1.23 3.54 -0.25; Rh 0.51 -2.98 -2.29; Rh 0.50 3.02 -2.30; Rh 1.16 -3.66 -0.01; Rh -3.67 -1.22 0.00; Rh 2.94 -1.82 -2.32; Rh -3.08 -1.84 -2.30; Rh -0.07 1.19 -4.11; Rh 1.11 -1.18 -4.10; Rh 1.14 2.37 3.72; Rh 0.54 4.15 1.81; Rh 2.35 -1.25 3.71; Rh 2.97 2.96 1.80; Rh 4.15 -0.66 1.80; Rh -2.44 1.16 3.72; Rh -3.04 2.96 1.79; Rh -1.25 -2.44 3.72; Rh -0.66 -4.23 1.80; Rh -4.25 0.57 1.84; Rh -4.28 0.59 -2.07; Rh -2.50 0.00 -4.12; Rh -1.29 -2.41 -4.15; Rh -1.86 -4.19 -2.30; Rh 3.57 1.17 3.72; Rh 2.32 2.38 -4.12; Rh -1.26 3.58 3.72; Rh 1.16 -3.65 3.73; Rh -3.66 -1.25 3.72; Rh 3.52 0.00 -4.12; Rh -1.28 3.60 -4.17; Rh 5.30 -0.62 -2.29; Rh 1.75 0.56 5.62; Rh -0.65 1.77 5.62; Rh 0.55 -1.84 5.61; Rh -1.86 -0.64 5.61; Rh 2.32 -3.62 -4.13; Rh 5.98 -0.02 0.00; Rh -0.68 -0.60 -6.03; Rh 1.72 0.60 -6.03; Rh -0.07 -4.81 -4.11; Rh -4.89 -1.19 -4.12; Rh -1.88 1.79 -6.04; Rh 0.53 3.00 -6.03; Rh 0.53 -3.01 -6.03; Rh 2.92 -1.80 -6.03; Rh 2.95 2.96 5.62; Rh 4.15 -0.64 5.61; Rh -3.09 -1.81 -6.03; Rh 0.55 4.18 5.61; Rh -0.06 5.97 3.72; Rh -3.06 2.96 5.62; Rh -4.26 0.57 5.62; Rh -0.65 -4.24 5.62; Rh -4.28 0.60 -6.03; Rh -0.05 -0.03 7.52; Rh -1.88 -4.22 -6.04; Rh 1.15 2.38 7.52; Rh 2.35 -1.24 7.52; Rh -2.46 1.16 7.52; Rh -1.27 -2.44 7.51; Rh -0.08 1.19 -7.93; Rh 5.33 -0.59 -6.03; Rh 1.12 -1.21 -7.93; Rh -2.49 -0.01 -7.93; Rh -1.27 -2.41 -7.94; Rh 3.55 1.16 7.52; Rh -1.26 3.57 7.52; Rh -3.66 -1.23 7.52; Rh 2.33 2.40 -7.93; Rh 3.52 -0.01 -7.93; Rh 2.33 -3.61 -7.93; Rh -4.87 2.38 7.52; Rh -0.07 -4.81 -7.93; Rh -4.89 -1.21 -7.93; Rh 4.74 -2.41 -7.94; Rh 1.74 0.58 9.42; Rh -0.66 1.77 9.42; Rh -0.05 5.98 7.52; Rh 0.53 -1.84 9.42; Rh -1.85 -0.63 9.42; Rh -0.68 -0.61 -9.84; Rh 1.73 0.60 -9.83; Rh -1.88 1.79 -9.83; Rh 0.53 2.99 -9.83; Rh 0.53 -3.02 -9.83; Rh 2.95 2.97 9.42; Rh 0.54 4.17 9.42; Rh -3.06 2.97 9.42; Rh -0.66 -4.24 9.42; Rh -4.27 0.58 9.42; Rh 2.94 -1.82 -9.84; Rh -3.07 -1.82 -9.84; Rh -1.88 -4.22 -9.84; Rh -1.85 5.38 9.42; Rh 5.33 -0.61 -9.83; Rh -0.06 -0.01 11.33; Rh 1.73 -5.41 -9.83; Rh 2.34 -1.23 11.29; Rh 1.13 2.37 11.33; Rh -2.45 1.18 11.33; Rh -1.26 -2.44 11.33; Rh -0.08 1.19 -11.75; Rh 1.13 -1.22 -11.71; Rh 3.56 1.18 11.33; Rh -3.67 -1.23 11.30; Rh -1.26 3.56 11.33; Rh -2.47 0.00 -11.75; Rh -1.28 -2.43 -11.75; Rh 2.34 2.38 -11.75; Rh 3.54 0.00 -11.75; Rh 2.34 -3.62 -11.75; Rh -4.88 2.37 11.33; Rh -0.08 -4.82 -11.75; Rh -4.88 -1.22 -11.71; Rh -0.06 6.00 11.33; Rh 4.73 -2.43 -11.75; Rh 1.76 0.56 13.15; Rh 0.55 -1.80 13.15; Rh -1.88 -0.65 13.15; Rh -0.66 1.78 13.40; Rh -0.65 -0.64 -13.57; Rh 1.71 0.57 -13.57; Rh 2.92 3.00 13.15; Rh 0.55 4.20 13.15; Rh -4.25 0.56 13.15; Rh -3.09 2.99 13.15; Rh 0.55 3.00 -13.57; Rh 0.56 -3.01 -13.57; Rh 2.92 -1.80 -13.57; Rh -3.09 -1.80 -13.57; Rh -1.87 1.79 -13.82; Rh -0.66 -4.23 13.40; Rh -1.88 5.36 13.15; Rh -1.87 -4.22 -13.82; Rh 5.36 -0.64 -13.57; Rh 1.71 -5.44 -13.57"}, "run_times": ["relaxations with the learned potential PET-MAD, which propose the guest's sites, 3 runs (108 to 150 atoms): 74 to 172 s each on 16 vCPUs (AMD EPYC, Intel Xeon).", "r²SCAN relaxation, 18 runs (108 to 150 atoms): 100 to 652 s each on 8 vCPUs (AMD EPYC).", "r²SCAN single point, with a search for lower electronic states, in the DFT code, 4 runs (108 to 150 atoms): 33 to 117 s each on one H200.", "r²SCAN single point, with a search for lower electronic states, in the DFT code, 10 runs (108 to 150 atoms): 384 to 2,001 s each on 16 vCPUs (AMD EPYC).", "PBEsol stresses of the perfect crystal, for its lattice, in the DFT code (1 atoms): 6 s on 16 vCPUs (AMD EPYC).", "PBEsol single point, with a search for lower electronic states, in the DFT code, 2 runs (108 atoms): 144 to 187 s each on 8 vCPUs (AMD EPYC).", "RPBE stresses of the perfect crystal, for its lattice, in the DFT code (1 atoms): 5 s on 16 vCPUs (AMD EPYC).", "RPBE single point, with a search for lower electronic states, in the DFT code, 2 runs (108 atoms): 247 to 301 s each on 8 vCPUs (AMD EPYC).", "PBEsol single point, with a search for lower electronic states, in the DFT code, 5 runs (150 atoms): 28 to 46 s each on one H200.", "RPBE single point, with a search for lower electronic states, in the DFT code, 5 runs (150 atoms): 27 to 40 s each on one H200.", "r²SCAN relaxation, 5 runs (150 to 151 atoms): 14 to 25 s each on one H200."]}